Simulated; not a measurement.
{"property": "how strain changes a point defect's energies", "host": "β-Ga2O3", "formula": "Ga2O3", "defect": "Ca on a site of Ga paired with an interstitial H", "symbol": "Ca_Ga–H_i", "method": "Plane-wave PAW DFT, in a supercell of 170 sites with one k-point away from Γ, Gaussian smearing of 0.01 eV and no symmetry, at 0 K and without vibrations, dispersion or spin–orbit coupling. Each charge starts from its own lowest site, structure and spin, which a search of many sites, rebonded shapes and random moves had found in r²SCAN and HSE06, without strain and with an older build. HSE06 relaxed the atoms to 0.005 eV/Å without strain, and to 0.01 at each strain of the series. DD-r²SCAN, r²SCAN and HSEsol each moved the atoms again, without strain. Each method has its own lattice and elastic constants, and its cutoff's middle is 510 eV in HSE06, 570 eV in DD-r²SCAN, 570 eV in r²SCAN and 570 eV in HSEsol. DD-r²SCAN is a dielectric-dependent global hybrid on r²SCAN, whose 26.5% of exact exchange is the inverse of r²SCAN's optical permittivity. G₀W₀ gives only the slope of the host's gap, on r²SCAN's orbitals and lattice and among 4×2×2 k-points, and warned that its gap or screening isn't converged. Each relaxed cell was searched for lower electronic states, with an open shell's net spin held. A strained one starts from the unstrained structure and magnetic order, so another form may come lower under strain. Dipoles come from the stress less the perfect supercell's, averaged over the defect's own symmetry. Charged formation energies have Kumagai and Oba's correction, with r²SCAN's static permittivity and its slope in the strain. Their dipoles take the band edge's own slope, in place of the program's estimated offset.", "known_error": "Against measurements, and as a share of their mean size, HSE06 missed the volumes of 12 dopants in Si, Ge, GaAs and diamond by 20% on average, the pressure shifts of 16 levels in Si, Ge, GaAs and InP by 19%, and the traceless dipoles of 6 defects in Si and diamond by 26%, with every clear sign right. Most of those levels' shifts are largely the band's own. No other host was checked, and so no oxide or nitride.", "definitions": "Strain and stress are positive in tension. The conventional cell's a lies along x and its b in the plane of x and y, and tensors are listed as xx, yy, zz, yz, xz and xy. The elastic dipole is minus the formation energy's slope in the strain, with the atoms' chemical potentials fixed. The relaxation volume is that energy's slope in the pressure, where 1 Å³ is 6.24 meV/GPa. It's the crystal's change of volume at a fixed number of sites. An atom's listed neighbours are only its nearest, and may leave out bonds that are over about a tenth longer. A charged defect's values depend on where its electrons go, and have the Fermi level tied to the valence band's top unless they name the conduction band. Where a strain splits either edge, dipoles and slopes take its mean, while the series takes the highest valence state and the lowest conduction one. Under biaxial strain the crystal is a film on the named plane with a free face, and under uniaxial stress a bar along the named direction with free sides, both by linear elasticity. The values hold only for the printed form and its copies under the host's symmetry. Any form on an unlike site or along an unlike bond wasn't strained, though it can lie close in energy and have slopes of the other sign.", "notes": ["All the methods share a supercell and k-point that needn't have the host's symmetry. Where an unpaired electron has nearly equal orbitals to choose from, that can pick one or turn the dipole.", "r²SCAN has no value for the charge +1, since its spin was shared out differently.", "At a biaxial strain of -2% in HSE06, the charge +1 may have changed its form, as an atom moved 0.22 Å and its spin moved."], "host_crystal": {"space_group": "C2/m", "a_b_c_Å": {"HSE06": [12.279, 3.042, 5.808], "DD-r²SCAN": [12.163, 3.017, 5.77], "r²SCAN": [12.256, 3.04, 5.809], "HSEsol": [12.166, 3.019, 5.764]}, "β_in_HSE06_degrees": 103.8, "volume_per_atom_Å3": {"HSE06": 10.53, "DD-r²SCAN": 10.28, "r²SCAN": 10.51, "HSEsol": 10.28}, "bulk_modulus_GPa": {"HSE06": 181, "DD-r²SCAN": 197, "r²SCAN": 181, "HSEsol": 190}, "elastic_constants_in_HSE06_GPa": {"C11": 246, "C12": 127, "C13": 135, "C15": -19, "C22": 357, "C23": 81, "C25": 14, "C33": 358, "C35": 8, "C44": 52, "C46": 18, "C55": 76, "C66": 99}, "band_gap_eV": {"HSE06": 4.19, "DD-r²SCAN": 5.74, "r²SCAN": 3.02, "HSEsol": 4.31}, "gap_under_pressure_meV_per_GPa": {"HSE06": 46.3, "DD-r²SCAN": 44.7, "r²SCAN": 45.0, "HSEsol": 44.4, "G₀W₀": 53.8}, "dipole_to_add_per_unit_charge_for_the_conduction_band_in_HSE06_eV": [8.4, 7.8, 9.0, 0.0, -0.6, 0.0]}, "states": [{"charge": 1, "net_spin_μB": 1, "structure_in_HSE06": {"point_group_within_0.04_Å": "1", "in_words": "One H lies between the sites, with 1 O at 0.99 Å. One Ca has 6 O at 2.14 to 2.31 Å, and lies on a site of Ga, which in the perfect crystal has 6 neighbours at a mean 2.00 Å. The host's other largest moves are O by 0.47 Å and O by 0.39 Å. The largest moments, in μB, are 0.80 on O.", "nearest_atoms_Å": ["H 0.69 1.12 -0.81", "Ca -0.68 -1.12 0.81", "O -0.16 0.69 -0.52", "O -2.79 -1.16 0.47", "O 1.38 -1.16 1.66", "O -0.82 0.55 2.34", "O -0.81 -2.84 2.34", "O -0.29 -2.99 -0.48"]}, "Bader_charges_and_volumes_in_HSE06": "H +0.63 e and 1.2 Å³; Ca +1.60 e and 10.6 Å³; the perfect host's Ga +2.01 e and 7.7 Å³; the perfect host's O -1.34 e and 12.4 Å³", "elastic_dipole_eV": {"HSE06": [16.1, 17.7, 13.5, 0.4, 4.6, -0.4], "DD-r²SCAN": [17.6, 19.6, 14.3, 0.4, 4.8, -0.3], "HSEsol": [12.5, 16.0, 9.8, -0.2, 4.8, 1.4]}, "relaxation_volume_Å3": {"HSE06": 14.1, "DD-r²SCAN": 14.2, "HSEsol": 10.9}, "relaxation_volume_with_the_Fermi_level_at_the_conduction_band_Å3": {"HSE06": 21.6, "DD-r²SCAN": 21.3, "HSEsol": 18.0}, "slopes_of_the_formation_energy": {"meV_per_%_of_biaxial_strain": {"(0 0 1)": {"HSE06": -262, "DD-r²SCAN": -289, "HSEsol": -229}}, "meV_per_%_of_strain_under_uniaxial_stress": {"[1 0 0]": {"HSE06": -81, "DD-r²SCAN": -90, "HSEsol": -63}}}}, {"charge": 0, "net_spin_μB": 0, "structure_in_HSE06": {"point_group_within_0.1_Å": "1", "in_words": "One H lies between the sites, with 1 O at 0.99 Å. One Ca has 6 O at 2.15 to 2.33 Å and 1 Ga at 3.09 Å, and lies on a site of Ga, which in the perfect crystal has 6 neighbours at a mean 2.00 Å. The host's other largest moves are O by 0.48 Å and O by 0.32 Å.", "nearest_atoms_Å": ["H 0.69 1.14 -0.80", "Ca -0.68 -1.14 0.80", "O -0.15 0.71 -0.51", "O -2.81 -1.14 0.51", "O -0.21 -2.92 -0.36", "O 1.39 -1.12 1.70", "O -0.81 -2.82 2.38", "O -0.81 0.56 2.36", "Ga -0.68 -4.23 0.92"]}, "Bader_charges_and_volumes_in_HSE06": "H +0.63 e and 1.2 Å³; Ca +1.59 e and 10.5 Å³", "elastic_dipole_eV": {"HSE06": [15.7, 16.7, 11.9, 1.6, 3.0, -0.5], "DD-r²SCAN": [16.9, 18.2, 12.6, 1.6, 3.1, -0.4], "r²SCAN": [15.7, 16.7, 11.4, 1.5, 2.8, -0.5], "HSEsol": [15.7, 16.8, 11.5, 1.6, 2.9, -0.6]}, "relaxation_volume_Å3": {"HSE06": 13.3, "DD-r²SCAN": 13.2, "r²SCAN": 13.2, "HSEsol": 12.7}, "slopes_of_the_formation_energy": {"meV_per_%_of_biaxial_strain": {"(0 0 1)": {"HSE06": -256, "DD-r²SCAN": -277, "r²SCAN": -257, "HSEsol": -256}}, "meV_per_%_of_strain_under_uniaxial_stress": {"[1 0 0]": {"HSE06": -80, "DD-r²SCAN": -87, "r²SCAN": -81, "HSEsol": -82}}}}], "levels": [{"transition": "(+1/0)", "above_the_valence_band_eV": {"HSE06": 0.48, "DD-r²SCAN": 1.23, "HSEsol": 0.44}, "growth_of_its_distance_from_the_valence_band_meV_per_GPa": {"HSE06": -5, "DD-r²SCAN": -6, "HSEsol": 11}, "growth_of_its_distance_from_the_conduction_band_meV_per_GPa": {"HSE06": 52, "DD-r²SCAN": 51, "HSEsol": 33}}], "agreement_of_the_methods": "Each of the defect's volumes and slopes has 3 to 4 methods. Of the 9 that aren't close to zero, they differ on the sign of 1 (the shift of (+1/0) from the valence band), and their range is a median 21% of the largest size. They differ on the order of the charges' volumes.", "series_in_HSE06": {"hydrostatic_pressure": {"volume_change_%": [-1.5, 0.0, 1.5], "pressure_GPa": [2.8, 0.0, -2.63], "band_gap_eV": [4.316, 4.19, 4.065], "charge_+1": {"change_in_formation_energy_meV": [232, 0, -240], "the_same_at_the_conduction_band_meV": [358, 0, -365], "mean_distance_from_H_to_its_1_nearest_O_Å": [0.997, 0.993, 0.989], "mean_distance_from_Ca_to_its_6_nearest_O_Å": [2.252, 2.26, 2.271]}, "charge_0": {"change_in_formation_energy_meV": [227, 0, -224], "mean_distance_from_H_to_its_1_nearest_O_Å": [0.996, 0.992, 0.989], "mean_distance_from_Ca_to_its_6_nearest_O_Å": [2.244, 2.255, 2.266]}, "(+1/0)_above_the_valence_band_eV": [0.478, 0.483, 0.499]}, "biaxial_strain_on_(0 0 1)": {"strain_%": [-2.0, -1.0, 0.0, 1.0, 2.0], "stress_GPa": [-7.17, -3.62, 0.0, 3.62, 7.17], "volume_change_per_unit_strain": 1.39, "band_gap_eV": [4.386, 4.293, 4.19, 4.038, 3.861], "rise_of_the_valence_top_beyond_its_mean_slope_meV": [-2, -1, 0, 41, 98], "charge_+1": {"change_in_formation_energy_meV": [501, 260, 0, -218, -419], "the_same_at_the_conduction_band_meV": [696, 363, 0, -370, -748], "mean_distance_from_H_to_its_1_nearest_O_Å": [0.998, 0.995, 0.993, 0.99, 0.988], "mean_distance_from_Ca_to_its_6_nearest_O_Å": [2.245, 2.248, 2.26, 2.273, 2.285]}, "charge_0": {"change_in_formation_energy_meV": [520, 258, 0, -254, -507], "mean_distance_from_H_to_its_1_nearest_O_Å": [0.997, 0.994, 0.992, 0.99, 0.988], "mean_distance_from_Ca_to_its_6_nearest_O_Å": [2.23, 2.242, 2.255, 2.268, 2.282]}, "(+1/0)_above_the_valence_band_eV": [0.503, 0.481, 0.483, 0.447, 0.396]}, "uniaxial_stress_along_[1 0 0]": {"strain_%": [-1.0, 0.0, 1.0], "stress_GPa": [-1.6, 0.0, 1.59], "volume_change_per_unit_strain": 0.39, "band_gap_eV": [4.221, 4.19, 4.157], "charge_+1": {"change_in_formation_energy_meV": [80, 0, -76], "the_same_at_the_conduction_band_meV": [111, 0, -109], "mean_distance_from_H_to_its_1_nearest_O_Å": [0.994, 0.993, 0.992], "mean_distance_from_Ca_to_its_6_nearest_O_Å": [2.258, 2.26, 2.262]}, "charge_0": {"change_in_formation_energy_meV": [82, 0, -79], "mean_distance_from_H_to_its_1_nearest_O_Å": [0.994, 0.992, 0.991], "mean_distance_from_Ca_to_its_6_nearest_O_Å": [2.253, 2.255, 2.257]}, "(+1/0)_above_the_valence_band_eV": [0.485, 0.483, 0.48]}}, "run_times": ["HSE06 relaxation and search for lower states of the perfect supercell, in the DFT code (170 atoms): 29 s on one H200.", "HSE06 relaxation and search for lower states, in the DFT code, 2 runs (171 atoms): 43 to 44 s each on one H100.", "HSE06 relaxations and searches for lower states under strain of the perfect supercell, in the DFT code, 2 runs (170 atoms): 53 to 57 s each on one H200.", "HSE06 relaxations and searches for lower states under strain of the perfect supercell, in the DFT code (170 atoms): 91 s on one H100.", "HSE06 relaxations and searches for lower states under strain, in the DFT code, 2 runs (171 atoms): 202 to 299 s each on one H100.", "DD-r²SCAN relaxation and search for lower states of the perfect supercell, in the DFT code (170 atoms): 42 s on one H200.", "DD-r²SCAN relaxation and search for lower states, in the DFT code, 2 runs (171 atoms): 41 to 62 s each on one H100.", "r²SCAN relaxation and search for lower states of the perfect supercell, in the DFT code (170 atoms): 139 s on 8 vCPUs (AMD EPYC).", "r²SCAN relaxation and search for lower states, in the DFT code, 2 runs (171 atoms): 210 to 877 s each on 8 vCPUs (AMD EPYC 9755).", "HSEsol relaxation and search for lower states of the perfect supercell, in the DFT code (170 atoms): 41 s on one H100.", "HSEsol relaxation and search for lower states, in the DFT code, 2 runs (171 atoms): 57 to 73 s each on one H100."]}